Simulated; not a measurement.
{"property": "segregation of a dopant, solute or vacancy to a planar fault", "host": "Ru", "host_structure": "hcp", "fault": "top of the slip by 1/3[-1 2 -1 0] on (1 0 -1 0)", "guest": "W on a site of Ru", "series": ["Guests on sites of Ru at the top of the slip by 1/3[-1 2 -1 0] on (1 0 -1 0) in hcp Ru"], "definition": "A segregation energy is that of the cell with the guest at a site, less that with it at the reference, 10.2 Å from the fault's middle. A negative one means that the fault binds the guest. The crystal has slipped by 0.40 of the vector, where its energy is highest, so a negative one lowers the barrier to slip.", "method": "r²SCAN, with plane waves and PAW, in a fixed periodic cell of 144 sites, in which the faults lie 21 Å apart and the guest 10.1 Å from its images. The learned potential PET-MAD, which knows no charge, relaxed 15 starts, with the guest or its neighbours pushed off each site. r²SCAN relaxed every atom, from each ideal site, keeping each start's symmetry, with each atomic plane's centre held sideways. The plane waves faded out smoothly about a cutoff of 450 eV, with Gaussian smearing of 0.2 eV, and energies are taken to zero width. It was relaxed on 4×4×1 k-points, and its energy is on 6×6×2. The DFT code's search for lower electronic states ran on each final structure, on the coarser mesh, and included magnetic ones. PBEsol and RPBE repeated the main sites as single points on r²SCAN's structures, at 360 and 360 eV. The structures were scaled by 0.996 for PBEsol and 1.011 for RPBE, which brings the pure host to that functional's own volume. There is no spin–orbit coupling, and no vibration or temperature. Neighbours are listed out to 3.22 Å, or to 1.22 times the nearest one's distance if that is more.", "known_errors": "These segregation energies haven't been checked against measurements. Wider or longer cells, or denser k-meshes, moved the energies of ten substitutional solutes in nonmagnetic elemental metals by 0.005 eV (5%) on average, and at most by 0.02. Larger cells weren't tried in compounds. A search with three times the starts and no symmetry changed one of 13 cases drawn at random, none of them an interstitial, by over 0.01 eV. That was Ni in TiN, by 0.06, which can leave its site in several directions. A metal's expansion is an estimate, corrected by the finer mesh's stress and a guessed stiffness, and can differ by 0.05 Å from its relaxed structure's.", "doubts": ["Some of these results are doubtful; see the notes after them."], "segregation_energy_on_the_site_nearest_the_fault's_middle_eV": {"r2SCAN": -0.23, "PBEsol": -0.245, "RPBE": -0.197}, "agreement": "The methods agree on the sign. They span 0.048, or 21% of their mean size.", "sites": [{"height_ang": -0.83, "segregation_energy_eV": {"r2SCAN": -0.23, "PBEsol": -0.245, "RPBE": -0.197}, "r2SCAN": {"without_the_guest": {"neighbours_ang": "1 Ru at 2.570, 4 Ru at 2.678, 2 Ru at 2.704, 2 Ru at 2.724, 2 Ru at 2.911, 2 Ru at 3.152", "bader_charge_e": 0.0}, "neighbours_ang": "1 Ru at 2.545, 3 Ru at 2.691, 2 Ru at 2.708, 1 Ru at 2.750, 2 Ru at 2.771, 2 Ru at 2.931, 2 Ru at 3.099", "move_off_the_site_ang": 0.05, "bader_charge_e": 0.88, "segregation_on_the_coarser_mesh_eV": -0.232}}, {"height_ang": -1.73, "segregation_energy_eV": {"r2SCAN": -0.189, "PBEsol": -0.174, "RPBE": -0.161}, "r2SCAN": {"without_the_guest": {"neighbours_ang": "1 Ru at 2.570, 2 Ru at 2.589, 2 Ru at 2.639, 4 Ru at 2.678, 2 Ru at 2.704", "bader_charge_e": 0.0}, "neighbours_ang": "1 Ru at 2.554, 2 Ru at 2.607, 1 Ru at 2.682, 4 Ru at 2.694, 2 Ru at 2.704, 1 Ru at 2.722", "move_off_the_site_ang": 0.04, "bader_charge_e": 0.89, "segregation_on_the_coarser_mesh_eV": -0.193}}, {"height_ang": -3.2, "segregation_energy_eV": {"r2SCAN": -0.115}, "r2SCAN": {"without_the_guest": {"neighbours_ang": "2 Ru at 2.589, 4 Ru at 2.647, 2 Ru at 2.704, 4 Ru at 2.725", "bader_charge_e": 0.01}, "neighbours_ang": "2 Ru at 2.591, 4 Ru at 2.670, 1 Ru at 2.711, 3 Ru at 2.718, 2 Ru at 2.772", "move_off_the_site_ang": 0.04, "bader_charge_e": 0.92, "segregation_on_the_coarser_mesh_eV": -0.126}}, {"height_ang": -8.68, "segregation_energy_eV": {"r2SCAN": -0.052}, "r2SCAN": {"without_the_guest": {"neighbours_ang": "6 Ru at 2.642, 2 Ru at 2.696, 4 Ru at 2.704", "bader_charge_e": 0.0}, "neighbours_ang": "6 Ru at 2.654, 2 Ru at 2.712, 4 Ru at 2.720", "move_off_the_site_ang": 0.0, "bader_charge_e": 0.91, "segregation_on_the_coarser_mesh_eV": -0.052}}, {"height_ang": 10.25, "role": "the reference", "stands_at_eV": 0.0, "r2SCAN": {"without_the_guest": {"neighbours_ang": "6 Ru at 2.642, 6 Ru at 2.705", "bader_charge_e": 0.0}, "neighbours_ang": "6 Ru at 2.652, 6 Ru at 2.721", "move_off_the_site_ang": 0.0, "bader_charge_e": 0.9}}], "relaxation_volume_at_the_reference_from_the_cell's_pressure_r2SCAN_ang3": 2.3, "clean_fault_r2SCAN": {"energy_mJ_per_m2": 1213, "expansion_along_the_normal_ang": 0.19, "volume_for_each_site_ang3": 13.62}, "perfect_crystal_r2SCAN": {"space_group": "P6_3/mmc (194)", "unstrained_cell_to_which_the_indices_refer": {"a_ang": 2.704, "b_ang": 2.704, "c_ang": 4.263, "alpha": 90.0, "beta": 90.0, "gamma": 120.0}, "bulk_modulus_at_fixed_shape_and_sites_GPa": 338}, "structures_r2SCAN": {"about": "The atoms are those nearest the guest, in Å from it, with z along the fault's normal.", "cell_ang": [[5.409, -8.525, 0.0], [5.409, 8.525, 0.0], [0.27, 0.0, 21.272]], "at_a_height_of_-0.83_ang": ["W 0.000 0.000 0.000", "Ru 0.238 0.000 2.534", "Ru 1.334 2.137 -0.944", "Ru 1.334 -2.137 -0.944", "Ru 2.693 0.000 -0.041", "Ru -1.372 2.138 -0.937", "Ru -1.372 -2.138 -0.937", "Ru -2.750 0.000 -0.046", "Ru -1.364 0.000 -2.412", "Ru 1.330 0.000 -2.432", "Ru -1.102 2.172 1.630", "Ru -1.102 -2.172 1.630", "Ru 1.602 2.102 1.619", "Ru 1.602 -2.102 1.619", "Ru -2.434 0.000 2.512", "Ru -0.020 2.129 -3.201", "Ru -0.020 -2.129 -3.201", "Ru 2.965 0.000 2.517", "Ru -0.028 4.247 -0.046", "Ru -0.028 -4.247 -0.046", "Ru 0.251 2.135 3.988", "Ru 0.251 -2.135 3.988", "Ru -3.801 -2.113 1.625", "Ru -3.801 2.113 1.625", "Ru 4.036 -2.135 -0.934", "Ru 4.036 2.135 -0.934", "Ru 2.687 2.131 -3.210", "Ru 2.687 -2.131 -3.210", "Ru 4.037 0.000 -2.406", "Ru -2.723 -2.130 -3.207"], "at_the_reference": ["W 0.000 0.000 0.000", "Ru -1.361 -2.136 0.785", "Ru -1.361 2.136 0.785", "Ru 1.361 -2.135 0.785", "Ru 1.361 2.135 0.785", "Ru 0.000 -2.139 -1.574", "Ru 0.000 2.139 -1.574", "Ru -1.365 0.000 -2.352", "Ru 1.365 0.000 -2.352", "Ru -2.721 0.000 -0.007", "Ru 1.353 0.000 2.362", "Ru 2.722 0.000 -0.007", "Ru -1.353 0.000 2.362", "Ru 2.704 -2.132 -1.563", "Ru 2.704 2.132 -1.563", "Ru -2.704 -2.132 -1.563", "Ru -2.704 2.132 -1.563", "Ru 0.000 -2.131 3.126", "Ru 0.000 2.131 3.126", "Ru 0.000 4.250 0.003", "Ru 0.000 -4.250 0.003", "Ru -1.353 -2.134 -3.901", "Ru -1.353 2.134 -3.901", "Ru 1.353 -2.133 -3.901", "Ru 1.353 2.133 -3.901", "Ru 4.057 -2.136 0.779", "Ru 4.057 2.136 0.779", "Ru 2.704 -2.132 3.131", "Ru 2.704 2.132 3.131", "Ru -2.704 -2.132 3.131"]}, "notes_on_the_results": {"doubts": ["The two farthest sites differ by 0.052 eV, or 23% of the largest energy near the fault, so the reference is that uncertain."]}, "run_times": ["r²SCAN relaxation of the perfect crystal, in the DFT code (2 atoms): 19 s on 8 vCPUs (AMD EPYC).", "r²SCAN single points of the perfect crystal, in the DFT code (18 atoms): 277 s on 8 vCPUs (AMD EPYC).", "r²SCAN relaxations and single points along a slip, in the DFT code (18 atoms): 1,127 s on 16 vCPUs (AMD EPYC).", "a search of a guest's sites and forms on the learned potential PET-MAD (144 atoms): 42 s on 16 vCPUs (AMD EPYC).", "r²SCAN runs of the wide cell without a guest, in the DFT code, 2 runs (144 atoms): 189 to 1,258 s each on 16 vCPUs (AMD EPYC).", "r²SCAN relaxation and single point of a guest at one site, in the DFT code, 5 runs (144 atoms): 2,913 to 4,899 s each on 16 vCPUs (AMD EPYC, Intel Xeon).", "PBEsol search for the perfect crystal's volume, in the DFT code (2 atoms): 7 s on 8 vCPUs (AMD EPYC).", "PBEsol single points on r²SCAN's structures, in the DFT code, 3 runs (144 atoms): 808 to 1,687 s each on 16 vCPUs (AMD EPYC).", "RPBE search for the perfect crystal's volume, in the DFT code (2 atoms): 9 s on 8 vCPUs (AMD EPYC).", "RPBE single points on r²SCAN's structures, in the DFT code, 3 runs (144 atoms): 845 to 1,725 s each on 16 vCPUs (AMD EPYC)."]}